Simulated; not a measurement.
{"formula": "Sb2OTe2", "space_group": "C2/m", "property": "infrared spectrum", "method": {"name": "r²SCAN+rVV10, from the harmonic vibrations at Γ and the Born charges, with the response to a field in r²SCAN", "program": "dft", "known_error": "In our tests of r²SCAN on 200 measured infrared and Raman lines of 41 crystals, half of the frequencies were within 1.6% and nine in ten within 7%, soft ones worst, but no intensity was compared with a measurement."}, "notes": ["By symmetry, the optical modes are 10Ag + 5Bg, seen in Raman spectra alone; and 4Au + 8Bu, seen in infrared spectra alone.", "Only a few kinds of bond are examined in naming a mode's motion, so it may also stretch others.", "The lines are at their harmonic, transverse frequencies. Stability away from Γ wasn't calculated. Intensities are areas, averaged over directions and for a mole of the formula as it's written. A relative one has the largest as 100, and is null where symmetry forbids the line. Brackets give the direction of the field that is absorbed. Only the main shares of the kinetic energy are given.", "The remaining notes are on the crystal's structure and ground state.", "The ground state's two gaps alone don't show whether spin–orbit coupling has inverted the bands.", "Without spin–orbit coupling, a narrow gap in r²SCAN+rVV10 of a compound of Sb, Te, Hg or Tl can be too wide as well as too narrow."], "caution": "Some of these results are doubtful; see the notes after them.", "structure": {"cell": {"a": 12.039, "b": 4.227, "c": 11.207, "beta": 103.61}, "sites": [["Sb", "4i", 0.1138, 0, 0.3781], ["Sb", "4i", 0.2087, 0, 0.8801], ["O", "4i", 0.2591, 0, 0.0641], ["Te", "4i", 0.351, 0, 0.4078], ["Te", "4i", 0.4268, 0, 0.8213]], "relaxed_in": "r²SCAN+rVV10", "starting_structure": "a guess, made by putting other elements into another crystal's structure, and relaxing or resizing it with learned potentials"}, "values": {"infrared_active_lines": 12, "strongest_line_cm-1": null}, "ground_state": {"method": "r²SCAN+rVV10", "program": "dft", "energy_above_hull_meV_per_atom": 50, "magnetic_order": "none"}, "notes_on_the_results": {"notes": ["In r²SCAN+rVV10 the least direct gap is only 0.29 eV, under our limit of 0.3 eV, below which the response to a field may not be converged. So the spectrum's numbers are only as calculated, and none but the number of lines counts as a value.", "The Born charges, as means over directions and each element's atoms, are 4.42 for Sb, −3.75 for O and −2.55 for Te. A line's dipole needn't follow from the mean Born charges, since their principal values run from 2.00 to 6.98 for Sb, from −5.34 to −0.66 for O and from −3.85 to −1.54 for Te.", "The lowest frequency is too near zero to tell whether the crystal would distort, since for such a vibration a real one under 20 cm⁻¹ can't be told from an imaginary one.", "The polar mode at 6 cm⁻¹ is so soft that a small error in the forces would move it far.", "The highest longitudinal wave lies at 607 cm⁻¹.", "Spin–orbit coupling may invert the bands, and these values, which leave it out, could then be far off."]}, "run_times": {"this_property": ["r²SCAN+rVV10 finite-difference Γ-point phonons with their ground state, 2 runs (10 atoms): 2.4 min (150 k-points) and 13 min (588 k-points) on 16 vCPUs (Intel Xeon).", "r²SCAN DFPT permittivity and Born charges with their ground state (10 atoms, 150 k-points, further k-points of its own for the field's response): 5.6 min on 16 vCPUs (Intel Xeon).", "Together these used 5.7 vCPU-hours."]}}